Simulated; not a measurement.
{"formula": "Y4GeBi2", "space_group": "I-42d", "property": "magnetic ground state among collinear orders", "method": {"name": "r²SCAN+rVV10", "program": "dft", "known_error": "On metals with no moment on V to Ni or in an f shell in our tests, it told rightly whether a magnet has a net moment or is an antiferromagnet in 4 of 7, gave moments to 7 of 18 that have no magnetic order, and made weak magnets' moments several times too large. Its competing phases and elements may have used any of our builds. Put on one zero, their energies agreed within 0.13 meV per atom in nine of ten, but about one magnetic run in fifty ended in another state."}, "notes": ["The moments are spins alone, and a site's is that within a sphere whose radius is about 0.4 of its atom's shortest bond.", "The values with spin–orbit coupling rest on a further run, with no atom moved and the spins started along c. All the others leave it out.", "The polarisation is averaged over about 0.1 eV.", "r²SCAN+rVV10 can give a metal moments that are too large, or that the real one lacks, and can choose the wrong order."], "caution": "Some of these results are doubtful; see the notes after them.", "structure": {"cell": {"a": 9.067, "c": 9.438}, "sites": [["Y", "16e", 0.0703, 0.1934, 0.2949], ["Ge", "4a", 0, 0, 0], ["Bi", "8d", 0.3876, 0.25, 0.125]], "relaxed_in": "r²SCAN+rVV10", "starting_structure": "a guess, made by putting other elements into a structure that a learned potential had relaxed, and scaling its cell"}, "values": {"magnetic_order": "ferromagnetic", "kind_of_order_is_decided_in_this_method": true, "net_moment_μB_per_formula_unit": 1.97, "magnetisation_T": 0.12, "site_moments_μB": {"Y": 0.21, "Ge": -0.06, "Bi": -0.04}, "spin_polarisation_at_fermi_level_percent": 74, "with_spin_orbit": {"sizes_of_spin_moments_μB": {"Y": 0.21}, "net_spin_moment_μB_per_formula_unit": 1.99}, "without_it_on_the_same_k_points": {"sizes_of_spin_moments_μB": {"Y": 0.21}, "net_spin_moment_μB_per_formula_unit": 1.96}, "list_of_orders": [{"order": "parallel spins", "energy_meV_per_magnetic_atom": 0}, {"order": "no moments", "energy_meV_per_magnetic_atom": 26}]}, "ground_state": {"method": "r²SCAN+rVV10", "program": "dft", "energy_above_hull_meV_per_atom": 49}, "notes_on_the_results": {"notes": ["By their coarse meshes of k-points, the list's energies can be several meV off.", "This is the lowest state found from ten collinear starts. The list's distances and energies, per Y, are from rougher runs with fewer k-points, on the structure relaxed from parallel spins. With the two compared states relaxed and with the full k-points, the best other state lies 25 meV per Y higher.", "It isn't a half-metal: the minority spin has a gap of 0.21 eV, but the Fermi level lies 0.06 eV above it."]}}